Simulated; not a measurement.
{"formula": "AuGa5Te8", "space_group": "C2", "property": "surface energy and band edges", "of": {"face": "(1 1 -1)", "terminations": ["half a plane of Te, with 2 Te at 1.22 Å and Ga at 1.85 Å beneath it as cut", "half a plane of Te, with AuGa at 0.69 Å beneath it as cut"]}, "method": {"name": "r²SCAN+rVV10 on a slab", "program": "dft"}, "notes": ["The cut leaves half of one plane on each side, and a face that ends in a whole plane can have very different values.", "The cut breaks 3.8 Ga–Te (2.59 to 2.71 Å) and 2.5 Au–Te (2.70 Å) bonds per nm², for the two new faces together.", "The slab's two sides differ, so its energy and stress are their means, and any pair of numbers is in the order of the terminations.", "The slab is bare and stoichiometric. A learned potential (PET-OMat) chose its cut.", "The values leave out spin–orbit coupling.", "The remaining notes are on the crystal's structure and ground state.", "The ground state's two gaps alone don't show whether spin–orbit coupling has inverted the bands.", "Without spin–orbit coupling, a narrow gap in r²SCAN+rVV10 of a compound of Sb, Te, Hg or Tl can be too wide as well as too narrow.", "With spin–orbit coupling a gap in r²SCAN+rVV10 is usually too narrow, unless the bands are inverted, so it needn't be nearer the real one than the gap without."], "caution": "Some of these results are doubtful; see the notes after them.", "values": {"mean_surface_energy_J_per_m2": null, "ionisation_energy_eV": null, "electron_affinity_eV": null}, "structure": {"cell": {"a": 8.474, "b": 11.872, "c": 8.479, "beta": 90.29}, "sites": [["Au", "2a", 0, 0, 0], ["Ga", "2a", 0, 0.4861, 0], ["Ga", "2b", 0, 0.0105, 0.5], ["Ga", "2b", 0, 0.4974, 0.5], ["Ga", "4c", 0.2351, 0.2481, 0.2494], ["Te", "4c", 0.0079, 0.6304, 0.2475], ["Te", "4c", 0.0274, 0.1363, 0.7466], ["Te", "4c", 0.2448, 0.868, 0.4825], ["Te", "4c", 0.2492, 0.3596, 0.9846]], "relaxed_in": "r²SCAN+rVV10", "starting_structure": "a guess, made by putting other elements into another crystal's structure, and relaxing or resizing it with learned potentials", "slab": {"atoms": 42, "thickness_A": 16.1, "surface_cell": {"a": 7.29, "b": 11.17, "gamma": 102.4}}}, "ground_state": {"method": "r²SCAN+rVV10", "program": "dft", "energy_above_hull_meV_per_atom": 4, "magnetic_order": "none"}, "notes_on_the_results": {"notes": ["As cut, the slab seems to have an electric field inside, from a polar cut or from charge that passes between its sides, and it wasn't relaxed. Another termination of this face needn't have one. Such a field tilts a slab's levels, and makes its energy depend on its thickness. So its figures are unreliable, and none is given as a value."], "on_the_method": {"known_error": "None applies, since it gives no value."}}, "run_times": {"this_property": ["The learned potential PET-OMat, first guess at the structure, which DFT may not use (14 atoms): 10 s on 4 vCPUs (AMD EPYC).", "The learned potential PET-OMat, screening and relaxations of candidate slabs, 4 runs (at most 128 atoms): from 69 s (1 face) to 5.7 min (16 faces) on 16 vCPUs, summing to 12 min.", "r²SCAN+rVV10 relaxation in a fixed cell, 8 runs (cell with vacuum): from 46 s (28 atoms, 8 k-points, 7 steps) to 8.1 min (84 atoms, 15 k-points, 7 steps) on 16 vCPUs (Intel Xeon), summing to 33 min.", "r²SCAN+rVV10 single point, 30 runs: from 11 s (14 atoms, 4×4×4 k-mesh) to 9.3 min (84 atoms, 32 k-points, cell with vacuum) on 16 vCPUs, summing to 81 min.", "r²SCAN+rVV10 single point with band energies, 2 runs (cell with vacuum): 6.8 min (70 atoms, 12 k-points, bands at 14 k-points) and 7.2 min (42 atoms, 40 k-points, bands at 17 k-points) on 16 vCPUs (Intel Xeon).", "r²SCAN+rVV10 single point with band energies, 2 runs (14 atoms, bands at 1 k-point): 20 s (45 k-points) and 59 s (48 k-points) on 4 vCPUs (Intel Xeon).", "HSE06 single point with band energies (14 atoms, 45 k-points, bands at 2 k-points): 26 s on 32 vCPUs (AMD EPYC).", "HSE06 single point with band energies (14 atoms, 45 k-points, bands at 5 k-points): 64 s on 32 vCPUs (AMD EPYC).", "HSE06 single point, 3 runs (cell with vacuum): from 4.2 min (42 atoms, 4 k-points) to 17 min (56 atoms, 6 k-points) on 16 vCPUs (Intel Xeon), summing to 26 min.", "Together these used 45 vCPU-hours.", "These runs were for 7 cuts of its faces together."]}}